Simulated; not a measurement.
{"material": "R-3m CuInO₂(01-12) on R-3 ZnPdF₆(12-32)", "family": "junctions of semiconductors and insulators", "design": {"substrate": "ZnPdF6", "film": "CuInO2", "fit": 1}, "method": "One abrupt interface between two stoichiometric slabs in vacuum, at 0 K, with the film strained to the substrate. Indices are on the axes of each space group's standard setting. Each crystal was relaxed beforehand in r²SCAN+rVV10 in VASP. The learned potential PET-MAD ranked its faces and endings, and with D3 chose the arrangement, and but for magnetic metals and some other magnets set the film's thinning and inner displacements and each slab's far face, which DFT holds as they are. r²SCAN+rVV10 in our DFT code (PAW, 480 eV, dipole correction) relaxed up to 6 Å on each side of the interface, and the same atoms of each slab alone, for up to three pairs of endings. The values are those of the pair with the highest work of separation less the cost of its two cuts, which is the potential's less what the bare slabs gain in DFT. Band edges are those of the unstrained bulk crystals in HSE06, plus any spin–orbit shift from r²SCAN in VASP, lined up by the atoms' potentials in each slab's middle, and followed to the interface along any field there.", "check_against_measurements": {"summary": "The valence offsets were compared with published measurements on 103 pairs, whatever face was measured, and the conduction offsets on 40, many of them derived from measured gaps. They were 0.91 and 0.93 eV off (root mean square). Half of the valence offsets were within 0.38 eV, but 19 missed by over 1 eV, and the worst by 3.9 eV. Sorted afterwards, those with a face that is said to be made neutral by a partly filled plane, or with a warning of a field, did no better than predicting no change, and those with a gap of over 6 eV were about 1.2 eV off. The work and the dipole are unchecked. About a fifth of the library was added after this comparison: most of its magnets, ordered alloys and semimetals, every crystal of over 24 atoms, and those with Pr, Nd or a noble gas.", "properties": {"valence offset": {"bar": "missed, with a mean error in a change of 0.92 eV, against a bar of 0.35 and 1.76 for predicting no change", "least_change_taken_as_resolved": "0.95 eV"}, "conduction offset": {"bar": "missed, with a mean error in a change of 0.70 eV, against a bar of 0.35 and 1.42 for predicting no change", "least_change_taken_as_resolved": "0.95 eV"}}}, "known_limit": "Our DFT code often warns that a k-mesh, which is shifted off Γ, lacks the crystal's symmetry. For 107 bulk crystals with that warning, the HSE06 gaps were within 0.1 eV of VASP's. Its effect on the slabs is untested.", "warnings": ["Nothing tests how far the two crystals would react in time, or whether this interface could be grown. Other faces, endings or oxygen contents can give very different values."], "caution": "Some of these results are doubtful; see the notes after them.", "substrate": {"formula": "ZnPdF6", "space_group": "R-3", "lattice_lengths_A": [4.864, 4.864, 13.649], "face": "(12-32)", "cells_in_the_ending": 1, "outer_planes_before_relaxing": "F₂, F at 0.5 Å, ZnPdF at 1.4 Å, F at 1.6 Å (the cut goes through a plane of F₂, and leaves it partly filled, with F)", "on_the_relaxed_bare_face": "each element's outermost atom lies at a depth of 0.0 Å for F, 1.3 Å for Pd and 1.6 Å for Zn", "hse06_gap_eV": 3.9, "r2scan_rvv10_gap_without_spin_orbit_coupling_eV": 2.19, "spin_orbit_coupling_included": true, "bare_ionisation_energy_eV": 11.09, "bare_electron_affinity_eV": 7.19}, "film": {"formula": "CuInO2", "space_group": "R-3m", "lattice_lengths_A": [3.299, 3.299, 17.358], "face": "(01-12)", "cells_in_the_ending": 1, "outer_planes_before_relaxing": "O, CuIn at 0.6 Å, O at 1.1 Å, O at 2.7 Å", "on_the_relaxed_bare_face": "each element's outermost atom lies at a depth of 0.0 Å for O, 0.5 Å for Cu and 0.5 Å for In", "note": "The lattice lengths are the unstrained crystal's, and the bare levels the strained film's.", "hse06_gap_eV": 1.69, "r2scan_rvv10_gap_without_spin_orbit_coupling_eV": 0.66, "spin_orbit_coupling_included": true, "bare_ionisation_energy_eV": 5.6, "bare_electron_affinity_eV": 3.91}, "fit": "3 cells of CuInO₂(01-12) on 1 of ZnPdF₆(12-32), with [2-201] along [2-201], in 60.1 Å² and 204 atoms; the film is strained by +4.6% and −4.7% in the plane and −0.5% along its normal", "values": {"valence_offset_eV": 2.36, "conduction_offset_eV": 0.14, "work_of_separation_J_per_m2": 1.14, "shortest_distance_across_A": 1.94, "interface_dipole_eV": -3.13, "alignment": "between types I and II, as the two conduction edges are nearly level"}, "standard_errors": {}, "definitions": {"valence_offset_eV": "The film's valence edge less the substrate's.", "conduction_offset_eV": "The film's conduction edge less the substrate's.", "work_of_separation_J_per_m2": "The energy to part the interface into two relaxed slabs, with the film still strained.", "shortest_distance_across_A": "The shortest distance between an atom of the substrate and one of the film.", "interface_dipole_eV": "How far joining raises the film's levels against the substrate's, from where a common vacuum level puts them."}, "search": ["the learned potential PET-MAD, with D3's dispersion, relaxed 32 placings, and has a work of separation of 1.39 J/m² for this one", "ZnPdF₆ ends, before relaxing and in one cell of its face, in F₂, F at 0.5 Å, ZnPdF at 1.4 Å, F at 1.6 Å (the cut goes through a plane of F₂, and leaves it partly filled, with F)", "CuInO₂ ends, before relaxing and in one cell of its face, in O, CuIn at 0.6 Å, O at 1.1 Å, O at 2.7 Å"], "other_endings": [], "bonding": "shortest distance across 1.94 Å (Cu–F, the film's atom first); contacts within 1.17 times their covalent radii and 0.7 Å of both atoms' shortest: Cu–F 3.3 per nm² at 1.94–2.08 Å, O–Zn 1.7 per nm² at 2.00 Å, In–F 5.0 per nm² at 2.15–2.21 Å", "structure": {"cell_A": [[7.228, 0.0, 0.0], [2.592, 8.318, 0.0], [0.0, 0.0, 56.0]], "symbols": "F F F Zn Pd F F F F F F Zn Pd F F F F F F Zn Pd F F F F F F Zn Pd F F F F F F Zn Pd F F F F F F Zn Pd F F F F F F Zn Pd F F F F F F Zn Pd F F F F F F Zn Pd F F F F F F Zn Pd F F F F F F Zn Pd F F F F F F Zn Pd F F F O Cu In O O Cu In O O Cu In O O Cu In O O Cu In O O Cu In O O Cu In O O Cu In O O Cu In O O Cu In O O Cu In O O Cu In O O Cu In O O Cu In O O Cu In O O Cu In O O Cu In O O Cu In O O Cu In O O Cu In O O Cu In O O Cu In O O Cu In O O Cu In O O Cu In O O Cu In O O Cu In O", "substrate_atoms": 96, "positions_from_the_learned_potential_A": [[2.36, 7.28, 6.51], [2.71, 4.64, 6.58], [7.51, 5.69, 7.21], [5.9, 6.2, 8.16], [2.14, 5.93, 7.77], [3.2, 2.37, 8.16], [6.15, 8.08, 7.94], [4.0, 6.15, 8.35], [1.12, 0.74, 8.63], [8.7, 7.31, 9.03], [1.88, 4.56, 9.16], [6.59, 0.81, 9.51], [2.91, 0.96, 9.33], [6.6, 5.48, 9.79], [6.84, 2.77, 9.66], [4.71, 1.13, 10.0], [4.45, 3.93, 10.2], [2.25, 2.13, 10.67], [5.26, 7.72, 10.54], [2.58, 4.09, 10.94], [6.2, 4.04, 10.99], [7.28, 0.41, 11.29], [2.96, 6.03, 11.26], [7.97, 4.21, 11.73], [7.72, 7.12, 11.76], [5.54, 5.34, 12.23], [5.84, 2.61, 12.2], [5.85, 7.32, 12.46], [9.48, 7.3, 12.52], [3.27, 3.63, 12.79], [3.62, 0.93, 12.82], [4.01, 7.51, 13.24], [1.17, 2.01, 13.32], [6.2, 0.28, 13.74], [1.91, 5.89, 13.76], [6.55, 2.23, 14.05], [2.93, 2.23, 14.05], [6.55, 6.88, 14.34], [6.9, 4.18, 14.37], [4.7, 2.44, 14.79], [4.44, 5.26, 14.87], [2.24, 3.52, 15.29], [2.59, 0.82, 15.32], [2.59, 5.47, 15.6], [6.21, 5.47, 15.6], [7.23, 1.81, 15.89], [2.94, 7.42, 15.92], [7.97, 5.69, 16.34], [5.13, 0.19, 16.42], [5.52, 6.77, 16.84], [5.86, 4.07, 16.87], [3.27, 0.4, 17.15], [6.89, 0.4, 17.15], [3.27, 5.06, 17.44], [3.62, 2.35, 17.47], [1.42, 0.62, 17.89], [1.17, 3.44, 17.97], [6.2, 1.7, 18.39], [9.14, 7.31, 18.42], [6.55, 3.65, 18.7], [2.93, 3.65, 18.7], [6.55, 8.3, 18.99], [6.9, 5.6, 19.02], [4.7, 3.86, 19.44], [4.44, 6.68, 19.52], [2.24, 4.95, 19.94], [2.59, 2.24, 19.97], [2.6, 6.86, 20.26], [6.21, 6.9, 20.23], [7.26, 3.21, 20.6], [0.38, 0.44, 20.69], [7.98, 7.01, 21.03], [5.22, 1.62, 21.09], [5.55, 8.19, 21.49], [5.8, 5.47, 21.48], [3.32, 1.85, 21.69], [6.97, 1.81, 21.88], [2.99, 6.24, 22.41], [3.67, 3.74, 22.42], [1.51, 2.0, 22.62], [8.5, 4.54, 23.59], [6.35, 3.15, 23.14], [6.68, 0.46, 23.27], [6.69, 5.09, 23.13], [3.15, 4.94, 23.81], [4.04, 1.39, 23.44], [7.19, 6.92, 23.72], [5.02, 5.25, 24.21], [4.49, 7.84, 23.92], [2.53, 6.27, 25.22], [3.25, 3.69, 25.37], [0.28, 0.02, 24.93], [6.19, 8.3, 24.67], [5.35, 0.41, 25.5], [2.51, 1.26, 25.64], [5.89, 7.08, 26.12], [2.35, 0.58, 49.49], [6.43, 2.62, 48.96], [6.79, 8.1, 48.94], [4.76, 1.87, 48.59], [6.7, 8.02, 46.79], [0.94, 1.76, 46.26], [4.57, 1.77, 46.38], [6.54, 1.03, 45.82], [4.21, 1.57, 44.23], [2.59, 0.84, 43.67], [6.21, 0.83, 43.67], [6.66, 2.87, 43.12], [5.82, 0.59, 41.53], [6.79, 8.17, 40.97], [6.27, 2.62, 40.97], [1.03, 1.89, 40.42], [5.88, 2.38, 38.83], [4.26, 1.65, 38.27], [0.65, 1.64, 38.27], [2.64, 0.91, 37.72], [7.49, 1.4, 36.13], [5.86, 0.67, 35.57], [2.25, 0.66, 35.57], [6.84, 8.24, 35.02], [7.55, 3.2, 33.43], [5.92, 2.46, 32.87], [6.45, 8.0, 32.87], [8.45, 7.26, 32.32], [6.12, 7.81, 30.73], [7.62, 1.52, 30.2], [3.98, 1.56, 30.18], [5.99, 0.8, 29.75], [3.64, 1.36, 28.07], [6.22, 6.03, 27.77], [5.69, 0.69, 27.6], [2.97, 8.26, 26.91], [8.04, 3.36, 49.49], [4.88, 5.4, 48.96], [2.65, 2.55, 48.94], [3.21, 4.64, 48.59], [2.56, 2.47, 46.79], [6.62, 4.53, 46.26], [3.02, 4.54, 46.38], [4.99, 3.81, 45.82], [2.67, 4.34, 44.23], [8.27, 3.61, 43.67], [4.66, 3.6, 43.67], [5.11, 5.64, 43.12], [4.27, 3.36, 41.53], [2.65, 2.63, 40.97], [4.72, 5.4, 40.97], [6.72, 4.66, 40.42], [4.34, 5.16, 38.83], [2.71, 4.42, 38.27], [6.33, 4.42, 38.27], [8.32, 3.68, 37.72], [5.94, 4.18, 36.13], [4.32, 3.44, 35.57], [7.94, 3.44, 35.57], [2.7, 2.7, 35.02], [6.0, 5.97, 33.43], [4.38, 5.24, 32.87], [2.31, 2.46, 32.87], [4.31, 1.72, 32.32], [1.98, 2.27, 30.74], [6.05, 4.33, 30.1], [2.46, 4.32, 30.13], [4.41, 3.57, 29.72], [2.06, 4.15, 28.0], [1.96, 0.68, 27.61], [4.08, 3.39, 27.35], [6.04, 2.68, 27.17], [6.49, 6.13, 49.49], [3.34, 8.17, 48.96], [8.34, 5.33, 48.94], [8.89, 7.41, 48.59], [8.24, 5.25, 46.79], [5.08, 7.3, 46.26], [8.7, 7.31, 46.38], [3.45, 6.58, 45.82], [8.35, 7.12, 44.23], [6.73, 6.38, 43.67], [3.12, 6.38, 43.67], [0.97, 0.09, 43.12], [2.73, 6.14, 41.53], [8.33, 5.4, 40.97], [3.18, 8.17, 40.97], [5.17, 7.43, 40.42], [2.79, 7.93, 38.83], [8.4, 7.2, 38.27], [4.78, 7.19, 38.27], [6.78, 6.45, 37.72], [4.4, 6.95, 36.13], [2.77, 6.22, 35.57], [6.39, 6.21, 35.57], [8.38, 5.47, 35.02], [1.87, 0.42, 33.43], [2.83, 8.01, 32.87], [8.0, 5.23, 32.87], [2.76, 4.49, 32.32], [7.67, 5.02, 30.73], [4.5, 7.1, 30.19], [8.12, 7.06, 30.18], [2.88, 6.39, 29.72], [7.88, 6.89, 28.04], [7.59, 3.47, 27.69], [2.65, 6.2, 27.49], [4.54, 5.39, 27.5]], "relaxed_positions_A": [[2.36, 7.28, 6.51], [2.71, 4.64, 6.58], [7.51, 5.69, 7.21], [5.9, 6.2, 8.16], [2.14, 5.93, 7.77], [3.2, 2.37, 8.16], [6.15, 8.08, 7.94], [4.0, 6.15, 8.35], [1.12, 0.74, 8.63], [8.7, 7.31, 9.03], [1.88, 4.56, 9.16], [6.59, 0.81, 9.51], [2.91, 0.96, 9.33], [6.6, 5.48, 9.79], [6.84, 2.77, 9.66], [4.71, 1.13, 10.0], [4.45, 3.93, 10.2], [2.25, 2.13, 10.67], [5.26, 7.72, 10.54], [2.58, 4.09, 10.94], [6.2, 4.04, 10.99], [7.28, 0.41, 11.29], [2.96, 6.03, 11.26], [7.97, 4.21, 11.73], [7.72, 7.12, 11.76], [5.54, 5.34, 12.23], [5.84, 2.61, 12.2], [5.85, 7.32, 12.46], [9.48, 7.3, 12.52], [3.27, 3.63, 12.79], [3.62, 0.93, 12.82], [4.01, 7.51, 13.24], [1.17, 2.01, 13.32], [6.2, 0.28, 13.74], [1.91, 5.89, 13.76], [6.55, 2.23, 14.05], [2.93, 2.23, 14.05], [6.55, 6.88, 14.34], [6.9, 4.18, 14.37], [4.7, 2.44, 14.79], [4.44, 5.26, 14.87], [2.24, 3.52, 15.29], [2.59, 0.82, 15.32], [2.59, 5.47, 15.6], [6.21, 5.47, 15.6], [7.23, 1.81, 15.89], [2.94, 7.42, 15.92], [7.97, 5.69, 16.34], [5.13, 0.19, 16.42], [5.52, 6.77, 16.84], [5.86, 4.07, 16.87], [3.27, 0.4, 17.15], [6.89, 0.4, 17.15], [3.27, 5.06, 17.44], [3.62, 2.35, 17.47], [1.42, 0.62, 17.89], [1.17, 3.44, 17.97], [6.2, 1.7, 18.39], [9.14, 7.31, 18.42], [6.55, 3.65, 18.7], [2.93, 3.65, 18.7], [6.55, 8.3, 18.99], [6.9, 5.6, 19.02], [4.7, 3.86, 19.44], [4.44, 6.68, 19.52], [2.24, 4.95, 19.94], [2.59, 2.24, 19.97], [2.63, 6.84, 20.37], [6.21, 6.9, 20.24], [7.28, 3.19, 20.55], [0.39, 0.46, 20.65], [7.97, 7.05, 21.0], [5.23, 1.59, 21.06], [5.56, 8.22, 21.47], [5.84, 5.48, 21.46], [3.35, 1.91, 21.72], [6.97, 1.81, 21.85], [3.02, 6.31, 22.29], [3.69, 3.77, 22.2], [1.49, 2.02, 22.58], [8.5, 4.54, 23.51], [6.33, 3.16, 23.07], [6.66, 0.49, 23.23], [6.69, 5.11, 23.16], [3.15, 4.97, 23.76], [4.04, 1.48, 23.44], [7.16, 6.95, 23.65], [5.02, 5.3, 24.16], [4.42, 7.87, 23.92], [2.41, 6.33, 25.3], [3.25, 3.73, 25.35], [0.22, -0.02, 24.96], [6.17, 8.31, 24.65], [5.35, 0.42, 25.48], [2.51, 1.24, 25.67], [5.91, 7.05, 26.11], [2.3, 0.61, 49.5], [6.38, 2.65, 48.97], [6.74, 8.13, 48.95], [4.7, 1.9, 48.6], [6.64, 8.05, 46.8], [0.89, 1.79, 46.27], [4.51, 1.79, 46.39], [6.49, 1.06, 45.83], [4.16, 1.6, 44.24], [2.54, 0.86, 43.68], [6.16, 0.86, 43.68], [6.61, 2.89, 43.13], [5.77, 0.62, 41.54], [6.74, 8.2, 40.98], [6.22, 2.65, 40.98], [0.98, 1.91, 40.43], [5.83, 2.41, 38.84], [4.21, 1.68, 38.28], [0.6, 1.67, 38.28], [2.59, 0.93, 37.73], [7.44, 1.43, 36.14], [5.81, 0.7, 35.58], [2.2, 0.69, 35.58], [6.79, 8.27, 35.03], [7.5, 3.23, 33.44], [5.87, 2.49, 32.88], [6.4, 8.03, 32.88], [8.39, 7.29, 32.33], [6.08, 7.85, 30.72], [7.58, 1.56, 30.19], [3.95, 1.6, 30.19], [5.94, 0.85, 29.74], [3.6, 1.42, 28.08], [6.17, 6.08, 27.77], [5.65, 0.74, 27.59], [2.94, 8.34, 26.95], [7.98, 3.39, 49.5], [4.83, 5.42, 48.97], [2.6, 2.58, 48.95], [3.16, 4.67, 48.6], [2.51, 2.5, 46.8], [6.57, 4.56, 46.27], [2.97, 4.57, 46.39], [4.94, 3.83, 45.83], [2.62, 4.37, 44.24], [8.22, 3.64, 43.68], [4.61, 3.63, 43.68], [5.06, 5.67, 43.13], [4.22, 3.39, 41.54], [2.6, 2.66, 40.98], [4.67, 5.42, 40.98], [6.67, 4.69, 40.43], [4.28, 5.18, 38.84], [2.66, 4.45, 38.28], [6.28, 4.44, 38.28], [8.27, 3.71, 37.73], [5.89, 4.2, 36.14], [4.27, 3.47, 35.58], [7.89, 3.47, 35.58], [2.65, 2.73, 35.03], [5.95, 6.0, 33.44], [4.33, 5.26, 32.88], [2.26, 2.49, 32.88], [4.26, 1.75, 32.33], [1.94, 2.31, 30.73], [6.01, 4.37, 30.13], [2.42, 4.36, 30.15], [4.38, 3.62, 29.71], [2.02, 4.19, 28.01], [1.91, 0.78, 27.61], [4.05, 3.45, 27.36], [6.01, 2.73, 27.16], [6.44, 6.16, 49.5], [3.29, 8.2, 48.97], [8.28, 5.36, 48.95], [8.84, 7.44, 48.6], [8.19, 5.28, 46.8], [5.03, 7.33, 46.27], [8.65, 7.34, 46.39], [3.39, 6.61, 45.83], [8.3, 7.14, 44.24], [6.68, 6.41, 43.68], [3.07, 6.4, 43.68], [0.92, 0.12, 43.13], [2.68, 6.16, 41.54], [8.28, 5.43, 40.98], [3.13, 8.2, 40.98], [5.12, 7.46, 40.43], [2.74, 7.96, 38.84], [8.34, 7.22, 38.28], [4.73, 7.22, 38.28], [6.73, 6.48, 37.73], [4.35, 6.98, 36.14], [2.72, 6.24, 35.58], [6.34, 6.24, 35.58], [8.33, 5.5, 35.03], [1.81, 0.45, 33.44], [2.78, 8.04, 32.88], [7.95, 5.26, 32.88], [2.71, 4.52, 32.33], [7.62, 5.06, 30.72], [4.47, 7.14, 30.2], [8.08, 7.11, 30.19], [2.84, 6.44, 29.72], [7.83, 6.94, 28.05], [7.58, 3.49, 27.67], [2.6, 6.26, 27.5], [4.49, 5.45, 27.49]], "largest_force_eV_per_A": 0.062}, "notes_on_the_results": {"warnings": ["ZnPdF₆'s bare levels, and so the dipole, are those of its partly filled plane, and may be far from a real surface's. So may the line-up, where the crystals hardly bond.", "The joined cell has next to no gap in r²SCAN, so the offsets depend on how the states there are filled."]}, "run_times": ["structure search with the learned potential PET-MAD and D3 (204 atoms): 683 s on 16 vCPUs (AMD EPYC).", "r²SCAN+rVV10 potentials and edges of a bulk crystal in our DFT code, 2 runs (4 to 8 atoms): 5 to 8 s each on 16 vCPUs (AMD EPYC).", "HSE06 band edges of a bulk crystal in our DFT code, 2 runs (4 to 8 atoms): 9 to 15 s each on 16 vCPUs (AMD EPYC).", "r²SCAN+rVV10 relaxation of a slab in our DFT code, 3 runs (96 to 204 atoms): 94 to 989 s each on 16 vCPUs (Intel Xeon).", "r²SCAN+rVV10 single point of a slab in our DFT code (204 atoms): 784 s on 60 vCPUs (Intel Xeon).", "r²SCAN+rVV10 single point of a slab in our DFT code, 2 runs (96 to 108 atoms): 109 to 213 s each on 16 vCPUs (Intel Xeon)."]}